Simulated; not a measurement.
{"series": "Diffusion of Y along interfaces of Cu (fcc)", "what_changes": "the liner or cap", "about": "These values are gathered from the members' own records, and the series may have further members that aren't given here. A pair of members is compared in the methods that have both. The methods disagree on it if two put it in opposite orders, each by more than any stated margin, and it's otherwise too close to tell if one is within that margin. Signs are counted likewise. A percentage is null where the mean size is within the margin. Agreement between methods doesn't show that they're right.", "quantities": [{"quantity": "activation energy in the easiest direction, in eV", "methods_and_checks": ["r²SCAN forms and saddles in the DFT code, from a learned potential's search, with the other methods as single points on those structures, scaled to their own lattices. They're at 0 K, with one defect in a small periodic cell. Each activation energy counts from the lowest state in its own cell, so an interface that binds the mover can have a higher one than the crystal and still carry more. H, B, C, N and O were made to travel only as interstitials. Guests weren't tried inside the liner or cap. This sort missed its lab check, of activation energies along wires' interfaces. Differences between liners or caps were off by 0.39 eV, or 128% of their measured size. Real liners and caps are often amorphous, and ours are crystals."], "members": [{"member": "coincidence interface of Cu(111) with N-terminated TiN(111)", "note": "For Y on a site, at the interface: in its lowest form the two sides have sheared by 0.5 Å, which one defect couldn't do to a wide interface, so its energy depends on the cell's coverage. For Y in place of Cu, with one Cu vacancy, at the interface: in its lowest form the two sides have sheared by 0.4 Å, which one defect couldn't do to a wide interface, so its energy depends on the cell's coverage.", "r²SCAN": 1.07, "PBEsol": 1.1, "RPBE": 0.98}, {"member": "coincidence interface of Cu(111) with N-terminated WC-type TaN(0001)", "note": "For Y on a site, at the interface: in its lowest form the two sides have sheared by 0.4 Å, which one defect couldn't do to a wide interface, so its energy depends on the cell's coverage. For Y in place of Cu, with one Cu vacancy, at the interface: at its highest point in either direction the two sides have sheared by 0.4 Å, which one defect couldn't do to a wide interface, so that barrier may depend on the cell's width.", "r²SCAN": 0.97, "PBEsol": 0.95, "RPBE": 1.15}, {"member": "coincidence interface of Cu(111) with Ru(0001)", "note": "This cell has three times the area of our usual one for this interface, in which a defect can join its own image, so other movers' values in that one aren't strictly comparable.", "r²SCAN": 1.6, "PBEsol": 1.71, "RPBE": 1.41}, {"member": "coincidence interface of Cu(111) with Si-terminated 3C-SiC(111)", "note": "For Y in place of Cu, with one Cu vacancy, at the interface: in this narrow cell it can travel through its periodic image, by a closed row of displaced atoms or by leaving a part of itself behind, which is no lone defect's route. Such forms, and the hops whose proposed paths do so, were set aside. ", "r²SCAN": 1.65, "PBEsol": 1.84, "RPBE": 1.46}, {"member": "coincidence interface of Cu(111) with Ta-terminated WC-type TaN(0001)", "note": "For Y in place of Cu, with one Cu vacancy, at the interface: in this narrow cell it can travel through its periodic image, by a closed row of displaced atoms or by leaving a part of itself behind, which is no lone defect's route. Such forms, and the hops whose proposed paths do so, were set aside, though one such form lies 0.16 eV lower in r²SCAN, at the relaxations' settings. ", "r²SCAN": 1.95, "PBEsol": 2.01, "RPBE": 1.75}, {"member": "coincidence interface of Cu(111) with Ti-terminated TiN(111)", "note": "For Y in place of Cu, with one Cu vacancy, at the interface: in this narrow cell it can travel through its periodic image, by a closed row of displaced atoms or by leaving a part of itself behind, which is no lone defect's route. Such forms, and the hops whose proposed paths do so, were set aside. For Y as an interstitial, or on a site beside an interstitial Cu atom, at the interface: in this narrow cell its displaced atoms can form a row that closes on its own image, which is no lone defect. Such forms were set aside, with the hops whose proposed paths pass them, though one such form lies 2.04 eV lower in r²SCAN, at the relaxations' settings. ", "r²SCAN": 1.54, "PBEsol": 1.59, "RPBE": 1.37}, {"member": "coincidence interface of Cu(111) with bcc Ta(110)", "r²SCAN": 2.81, "PBEsol": 2.83, "RPBE": 2.21}, {"member": "coincidence interface of Cu(111) with β-Si3N4(0001)", "note": "For Y in place of Cu, with one Cu vacancy, at the interface: in this narrow cell it can travel through its periodic image, by a closed row of displaced atoms or by leaving a part of itself behind, which is no lone defect's route. Such forms, and the hops whose proposed paths do so, were set aside. For Y in place of Cu, with one Cu vacancy, at the interface: at its highest point in either direction the two sides have sheared by 0.4 Å, which one defect couldn't do to a wide interface, so that barrier may depend on the cell's width. For Y as an interstitial, or on a site beside an interstitial Cu atom, at the interface: it probably lies lower just beyond the searched zone, so it may not stay at the interface.", "r²SCAN": 2.38, "PBEsol": 2.31, "RPBE": 2.04}], "agreement": {"margin": 0.05, "all methods": {"on_each_member's_sign": {"agree": 8, "disagree": 0}, "on_each_pair's_order": {"agree": 25, "disagree": 1, "too_close_to_tell": 2}}, "PBEsol against r²SCAN": {"on_each_member's_sign": {"agree": 8, "disagree": 0}, "on_each_pair's_order": {"agree": 27, "disagree": 0, "too_close_to_tell": 1}, "mean_difference": 0.0463, "mean_absolute_difference_as_percent_of_the_mean_size": 3.9, "mean_absolute_difference_in_changes_between_members_as_percent_of_their_mean_size": 12.6}, "RPBE against r²SCAN": {"on_each_member's_sign": {"agree": 8, "disagree": 0}, "on_each_pair's_order": {"agree": 25, "disagree": 1, "too_close_to_tell": 2}, "mean_difference": -0.2, "mean_absolute_difference_as_percent_of_the_mean_size": 14.0, "mean_absolute_difference_in_changes_between_members_as_percent_of_their_mean_size": 32.8}}}, {"quantity": "segregation energy of the lowest state, in eV (negative where it's bound)"}, {"quantity": "activation energy in the easiest direction less the perfect crystal's, in eV", "methods_and_checks": ["r²SCAN forms and saddles in the DFT code, from a learned potential's search, with the other methods as single points on those structures, scaled to their own lattices. They're at 0 K, with one defect in a small periodic cell. Each activation energy counts from the lowest state in its own cell, so an interface that binds the mover can have a higher one than the crystal and still carry more. H, B, C, N and O were made to travel only as interstitials. Guests weren't tried inside the liner or cap. This sort missed its lab check, of activation energies along wires' interfaces. Differences between liners or caps were off by 0.39 eV, or 128% of their measured size. Real liners and caps are often amorphous, and ours are crystals."], "members": [{"member": "coincidence interface of Cu(111) with N-terminated TiN(111)", "note": "For Y on a site, at the interface: in its lowest form the two sides have sheared by 0.5 Å, which one defect couldn't do to a wide interface, so its energy depends on the cell's coverage. For Y in place of Cu, with one Cu vacancy, at the interface: in its lowest form the two sides have sheared by 0.4 Å, which one defect couldn't do to a wide interface, so its energy depends on the cell's coverage.", "r²SCAN": -0.23, "PBEsol": -0.33, "RPBE": -0.15}, {"member": "coincidence interface of Cu(111) with N-terminated WC-type TaN(0001)", "note": "For Y on a site, at the interface: in its lowest form the two sides have sheared by 0.4 Å, which one defect couldn't do to a wide interface, so its energy depends on the cell's coverage. For Y in place of Cu, with one Cu vacancy, at the interface: at its highest point in either direction the two sides have sheared by 0.4 Å, which one defect couldn't do to a wide interface, so that barrier may depend on the cell's width.", "r²SCAN": -0.33, "PBEsol": -0.48, "RPBE": 0.02}, {"member": "coincidence interface of Cu(111) with Ru(0001)", "note": "This cell has three times the area of our usual one for this interface, in which a defect can join its own image, so other movers' values in that one aren't strictly comparable.", "PBEsol": 0.28, "RPBE": 0.27}, {"member": "coincidence interface of Cu(111) with Si-terminated 3C-SiC(111)", "note": "For Y in place of Cu, with one Cu vacancy, at the interface: in this narrow cell it can travel through its periodic image, by a closed row of displaced atoms or by leaving a part of itself behind, which is no lone defect's route. Such forms, and the hops whose proposed paths do so, were set aside. ", "r²SCAN": 0.35, "PBEsol": 0.42, "RPBE": 0.33}, {"member": "coincidence interface of Cu(111) with Ta-terminated WC-type TaN(0001)", "note": "For Y in place of Cu, with one Cu vacancy, at the interface: in this narrow cell it can travel through its periodic image, by a closed row of displaced atoms or by leaving a part of itself behind, which is no lone defect's route. Such forms, and the hops whose proposed paths do so, were set aside, though one such form lies 0.16 eV lower in r²SCAN, at the relaxations' settings. ", "r²SCAN": 0.65, "PBEsol": 0.59, "RPBE": 0.61}, {"member": "coincidence interface of Cu(111) with Ti-terminated TiN(111)", "note": "For Y in place of Cu, with one Cu vacancy, at the interface: in this narrow cell it can travel through its periodic image, by a closed row of displaced atoms or by leaving a part of itself behind, which is no lone defect's route. Such forms, and the hops whose proposed paths do so, were set aside. For Y as an interstitial, or on a site beside an interstitial Cu atom, at the interface: in this narrow cell its displaced atoms can form a row that closes on its own image, which is no lone defect. Such forms were set aside, with the hops whose proposed paths pass them, though one such form lies 2.04 eV lower in r²SCAN, at the relaxations' settings. ", "r²SCAN": 0.24, "PBEsol": 0.16, "RPBE": 0.23}, {"member": "coincidence interface of Cu(111) with bcc Ta(110)", "r²SCAN": 1.5, "PBEsol": 1.41, "RPBE": 1.07}, {"member": "coincidence interface of Cu(111) with β-Si3N4(0001)", "note": "For Y in place of Cu, with one Cu vacancy, at the interface: in this narrow cell it can travel through its periodic image, by a closed row of displaced atoms or by leaving a part of itself behind, which is no lone defect's route. Such forms, and the hops whose proposed paths do so, were set aside. For Y in place of Cu, with one Cu vacancy, at the interface: at its highest point in either direction the two sides have sheared by 0.4 Å, which one defect couldn't do to a wide interface, so that barrier may depend on the cell's width. For Y as an interstitial, or on a site beside an interstitial Cu atom, at the interface: it probably lies lower just beyond the searched zone, so it may not stay at the interface.", "r²SCAN": 1.08, "PBEsol": 0.88, "RPBE": 0.9}]}, {"quantity": "activation energy of that mover's dilute flux in the easiest direction less the perfect crystal's, in eV (with the segregation energy counted)", "methods_and_checks": ["r²SCAN forms and saddles in the DFT code, from a learned potential's search, with the other methods as single points on those structures, scaled to their own lattices. They're at 0 K, with one defect in a small periodic cell. Each activation energy counts from the lowest state in its own cell, so an interface that binds the mover can have a higher one than the crystal and still carry more. H, B, C, N and O were made to travel only as interstitials. Guests weren't tried inside the liner or cap. This sort missed its lab check, of activation energies along wires' interfaces. Differences between liners or caps were off by 0.39 eV, or 128% of their measured size. Real liners and caps are often amorphous, and ours are crystals."], "members": [{"member": "coincidence interface of Cu(111) with N-terminated TiN(111)", "note": "For Y on a site, at the interface: in its lowest form the two sides have sheared by 0.5 Å, which one defect couldn't do to a wide interface, so its energy depends on the cell's coverage. For Y in place of Cu, with one Cu vacancy, at the interface: in its lowest form the two sides have sheared by 0.4 Å, which one defect couldn't do to a wide interface, so its energy depends on the cell's coverage.", "r²SCAN": -3.02, "PBEsol": -2.94, "RPBE": -3.01}, {"member": "coincidence interface of Cu(111) with N-terminated WC-type TaN(0001)", "note": "For Y on a site, at the interface: in its lowest form the two sides have sheared by 0.4 Å, which one defect couldn't do to a wide interface, so its energy depends on the cell's coverage. For Y in place of Cu, with one Cu vacancy, at the interface: at its highest point in either direction the two sides have sheared by 0.4 Å, which one defect couldn't do to a wide interface, so that barrier may depend on the cell's width.", "r²SCAN": -3.29, "PBEsol": -3.23, "RPBE": -2.97}, {"member": "coincidence interface of Cu(111) with Ru(0001)", "note": "This cell has three times the area of our usual one for this interface, in which a defect can join its own image, so other movers' values in that one aren't strictly comparable.", "r²SCAN": -0.65, "PBEsol": -0.6, "RPBE": -0.61}, {"member": "coincidence interface of Cu(111) with Si-terminated 3C-SiC(111)", "note": "For Y in place of Cu, with one Cu vacancy, at the interface: in this narrow cell it can travel through its periodic image, by a closed row of displaced atoms or by leaving a part of itself behind, which is no lone defect's route. Such forms, and the hops whose proposed paths do so, were set aside. ", "r²SCAN": -0.54, "PBEsol": -0.41, "RPBE": -0.59}, {"member": "coincidence interface of Cu(111) with Ta-terminated WC-type TaN(0001)", "note": "For Y in place of Cu, with one Cu vacancy, at the interface: in this narrow cell it can travel through its periodic image, by a closed row of displaced atoms or by leaving a part of itself behind, which is no lone defect's route. Such forms, and the hops whose proposed paths do so, were set aside, though one such form lies 0.16 eV lower in r²SCAN, at the relaxations' settings. ", "r²SCAN": 0.25, "RPBE": 0.08}, {"member": "coincidence interface of Cu(111) with Ti-terminated TiN(111)", "note": "For Y in place of Cu, with one Cu vacancy, at the interface: in this narrow cell it can travel through its periodic image, by a closed row of displaced atoms or by leaving a part of itself behind, which is no lone defect's route. Such forms, and the hops whose proposed paths do so, were set aside. For Y as an interstitial, or on a site beside an interstitial Cu atom, at the interface: in this narrow cell its displaced atoms can form a row that closes on its own image, which is no lone defect. Such forms were set aside, with the hops whose proposed paths pass them, though one such form lies 2.04 eV lower in r²SCAN, at the relaxations' settings. ", "r²SCAN": -0.06, "PBEsol": -0.05, "RPBE": -0.15}, {"member": "coincidence interface of Cu(111) with bcc Ta(110)", "r²SCAN": 0.44, "PBEsol": 0.41, "RPBE": 0.13}, {"member": "coincidence interface of Cu(111) with β-Si3N4(0001)", "note": "For Y in place of Cu, with one Cu vacancy, at the interface: in this narrow cell it can travel through its periodic image, by a closed row of displaced atoms or by leaving a part of itself behind, which is no lone defect's route. Such forms, and the hops whose proposed paths do so, were set aside. For Y in place of Cu, with one Cu vacancy, at the interface: at its highest point in either direction the two sides have sheared by 0.4 Å, which one defect couldn't do to a wide interface, so that barrier may depend on the cell's width. For Y as an interstitial, or on a site beside an interstitial Cu atom, at the interface: it probably lies lower just beyond the searched zone, so it may not stay at the interface.", "r²SCAN": -1.82, "PBEsol": -1.73, "RPBE": -1.63}]}]}